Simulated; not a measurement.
{"reaction": "CuCl + (CH3)2NNH2 → Cu(CH3N(CH3)NH) + HCl", "what": "Protolysis in the gas: the CH3N(CH3)NH of (CH3)2NNH2 takes the place of Cl on Cu, and that leaves with its H.", "about": "One reaction of two uncharged molecules in the gas. The first is a precursor for atomic layer or chemical vapour deposition, a fragment of one or the product of its earlier exchanges, and the other a co-reactant, etchant, by-product or radical that it may meet. Such reactions run where doses overlap, and are only analogues of those on a surface. The reaction was listed by rule, so the same pair may react faster in another way, and its molecules may never have been made. Each is taken as a monomer, though some, such as BH3 and many of Al's, dimerise. Formulas show which atoms are joined, and no multiple bonds.", "method": {"program": "PySCF 2.15.1, in Gaussian basis sets with density fitting. Elements beyond Kr have scalar-relativistic core potentials, and lighter ones no relativity.", "search": "The learned potential OrbMol-v2 searched each molecule's shapes, conformers and spins. It sought the path from random guesses with the bonds half made, and by drawing the free molecules together, and followed each saddle down on both sides. Isomers of one complex are taken to interconvert freely.", "structures": "The lowest few forms of each molecule and the lowest path's saddles were relaxed in ωB97X-D3(BJ), in def2-TZVP with def2-SVP on C and H. So were that path's intermediates, and the reactants' complex and the deepest one where the potential binds them by over 34 kJ/mol, in one whole spin. That functional also gave the harmonic vibrations (by finite differences), the dipoles, the Mayer bond orders and the Hirshfeld charges, whose free atoms are spherical, spin-restricted Hartree–Fock ones.", "energies": "Single points on those structures in def2-TZVPD, with no counterpoise correction. ωB97M-V is the main method, and each molecule has the spin that is lowest in it. Open shells are unrestricted, and so is a singlet saddle, pair's complex or molecule with a partly filled d shell, where ωB97X-D3(BJ) finds that lower. Those states were tested for stability only in that functional, from which the others start. The d⁰ molecules of Cr, Ru and Os were tested too, unless a doubt says otherwise, but are taken as open shells only where all four functionals prefer that by 8 kJ/mol or more, since exact exchange favours it. Other singlet molecules are restricted and untested. r²SCAN has no exact exchange, and usually puts barriers too low. Spin–orbit coupling is left out, but for the levels of free O, OH and halogen atoms, which are from separate first-order PBE0 runs in our DFT code.", "CCSD(T)": "On restricted Hartree–Fock orbitals with a frozen core, in def2-TZVPP, plus MP2's change on going to def2-QZVPP. It isn't extrapolated to a complete basis. Transition metals' outer s and p shells, and the d shells of Ga to Br and In to I, are correlated in these valence bases with no counterpoise correction, which overbinds their saddles and complexes (by up to 26 kJ/mol, or 39%, in a few tests in MP2).", "thermal_terms": "Ideal gases at 1 bar, of rigid rotors with unscaled harmonic vibrations, each in one conformer. The entropy of modes under about 100 cm⁻¹ is damped by Grimme's formula. All the methods share these terms.", "rates": "Transition-state theory from the free reactants over each saddle, with Eckart's tunnelling. That is in series with their meeting, as hard spheres 5 Å across, and with the products' parting, by detailed balance with such a meeting (or for a single product, with its falling apart at kT/h). They're forward rates, in the limit of high pressure, with any complex in a steady state. An error of 10 kJ/mol changes one eightfold at 300 °C. The shared entropies' error can be tenfold too, and isn't in the spread."}, "known_errors": ["Against measurements on small molecules, ωB97M-V missed three of our five marks. Its reaction enthalpies are off by 7 kJ/mol on average (8%) in 27 cases with no transition metal, which passed, and by 20 (24%) in 14 with one, which missed. Its 16 rates of abstraction are off threefold on average, which passed. Its 12 other rates are off twentyfold, and their changes between like cases by 106%, which missed. The worst are its only two of transition metals: Ti(NMe2)4 with NH3 is ten million times too slow, for no known reason, and Fe(CO)4 with H2, which changes spin, 20,000 times too fast. Its 20 activation energies are off by 7 kJ/mol (42%), which missed. In that order CCSD(T), which lacks that Ti case, is off by 6%, 16%, elevenfold, eightfold and 21%. Four more cases have no calculated rate. Nearly all the rates are of silanes and germanes, and none is of Mo, W, Ru, Rh or Ir, nor of an exchange between centres, a silylation, an addition to an oxo or a transfer of O.", "In 47 random cases with a rate, most of them small, a separate search from other random starts gave one over ten times higher in 1 (2%), by 300,000 times, and over ten times lower in 2.", "DFT refines only the potential's lowest saddle for a stage, unless that fails. "], "molecules": {"CuCl": {"spin": "singlet", "reacting_bonds": ["Cu–Cl 2.08 Å, order 0.94"], "charges_e": ["Cu +0.42"], "dipole_D": 5.57, "symmetry_number": 1}, "(CH3)2NNH2": {"spin": "singlet", "reacting_bonds": ["H–N 1.01 Å, order 0.99"], "dipole_D": 1.7, "symmetry_number": 1}, "Cu(CH3N(CH3)NH)": {"spin": "singlet", "reacting_bonds": ["Cu–N 1.88 Å, order 0.96; summed over that group's 2 donor atoms, 1.05"], "charges_e": ["Cu +0.27"], "dipole_D": 2.84, "symmetry_number": 1}, "HCl": {"spin": "singlet", "reacting_bonds": ["H–Cl 1.28 Å, order 0.99"], "dipole_D": 1.26, "symmetry_number": 1}}, "reaction_enthalpy_at_298_K_kJ_mol": {"ωB97M-V": 123.3, "PW6B95-D3(BJ)": 106.6, "PBE0-D3(BJ)": 106.9, "r²SCAN-D4": 80.6, "CCSD(T)": 104.3, "range": "42.7 kJ/mol, 41% of their mean size", "signs": "agree"}, "of_which_zero_point_kJ_mol": -14.6, "reaction_entropy_at_298_K_J_mol_K": -10.9, "ωB97M-V_reaction_free_energy_at_1_bar_kJ_mol": {"100 °C": 127.5, "200 °C": 128.6, "300 °C": 129.5, "400 °C": 130.4}, "paths": [{"whole_spin": "singlet", "tries": 64, "path": "The lowest found. A lower one may exist.", "stages": [{"no_barrier": "On the potential the free products can fall together into the reactants' complex with no barrier. ωB97X-D3(BJ) single points at 23 places on that approach, from +1 to -323 kJ/mol over those molecules in their lowest spins, show none over 4 kJ/mol, though one between two of them wouldn't show, and that functional and basis tend to bind more than ωB97M-V does."}], "lowest_complexes_found": [{"what": "the reactants' complex", "enthalpy_over_the_free_reactants_at_298_K_kJ_mol": {"ωB97M-V": -160.5, "PW6B95-D3(BJ)": -159.5, "PBE0-D3(BJ)": -165.8, "r²SCAN-D4": -189.9, "range": "30.4 kJ/mol, 18% of their mean size", "signs": "agree"}, "entropy_at_298_K_J_mol_K": -156.3, "parting": ["Cu–Cl 2.09 Å, order 0.97", "H–N 1.02 Å, order 0.96"], "forming": ["Cu–N 1.95 Å, order 0.55", "H–Cl 4.53 Å, order 0.00"], "charge_on_the_first_reactants_atoms_e": -0.25}]}], "rates": {"no_saddle": "The methods enter only by the reaction's free energy, so their agreement says nothing of the rate's error.", "°C": [100, 200, 300, 400], "log10_rate_constant_cm3_per_molecule_and_s": {"ωB97M-V": [-27.2, -23.5, -21.1, -19.4], "PW6B95-D3(BJ)": [-24.9, -21.7, -19.6, -18.1], "PBE0-D3(BJ)": [-24.9, -21.7, -19.6, -18.1], "r²SCAN-D4": [-21.3, -18.8, -17.2, -16.1], "CCSD(T)": [-24.6, -21.4, -19.4, -17.9], "range": [5.9, 4.7, 3.9, 3.3]}, "ωB97M-V_log10_chance_per_collision": [-17.8, -14.1, -11.7, -10.1], "ωB97M-V_limited_at_300_°C_by": "the products' parting, so this is only a ceiling, and the need to line up can make the real rate far lower"}, "doubts": ["Some of these results are doubtful; see the notes after them."], "notes_on_the_results": {"doubts": ["At 100 °C and 1 bar a complex's free energy in ωB97M-V is 101 kJ/mol under both the free reactants' and the products'. So once collisions have cooled it the pair can be held there, and the products may come far more slowly than this rate, which counts only free reactants."]}, "run_times": ["search over shapes, conformers and spins, with the learned potential OrbMol-v2, 4 runs (2 to 12 atoms): 8 to 38 s each on 4 vCPUs (AMD EPYC, Intel Xeon).", "ωB97X-D3(BJ) relaxations and vibrations, and single points in four functionals, in PySCF (2 atoms): 22 s on 16 vCPUs (AMD EPYC).", "ωB97X-D3(BJ) relaxations and vibrations, and single points in four functionals, in PySCF, 2 runs (2 to 12 atoms): 8 to 291 s each on 4 vCPUs (AMD EPYC).", "ωB97X-D3(BJ) relaxations and vibrations, and single points in four functionals, in PySCF (12 atoms): 410 s on 8 vCPUs (Intel Xeon).", "search for a reaction's path, with the learned potential OrbMol-v2 (14 atoms): 315 s on 16 vCPUs (AMD EPYC).", "ωB97X-D3(BJ) single points along a path, in PySCF (14 atoms): 836 s on 8 vCPUs (AMD EPYC).", "ωB97X-D3(BJ) relaxation of a complex, its vibrations, and single points in four functionals, in PySCF (14 atoms): 612 s on 8 vCPUs (Intel Xeon).", "CCSD(T) in a triple-zeta basis, and MP2 in that and a quadruple-zeta one, in PySCF, 2 runs (2 atoms): 4 to 59 s each on 4 vCPUs (AMD EPYC).", "CCSD(T) in a triple-zeta basis, and MP2 in that and a quadruple-zeta one, in PySCF (12 atoms): 357 s on 8 vCPUs (AMD EPYC).", "CCSD(T) in a triple-zeta basis, and MP2 in that and a quadruple-zeta one, in PySCF (12 atoms): 1,048 s on 16 vCPUs (Intel Xeon)."]}